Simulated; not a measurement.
{"material": "amorphous Si₇₀Y₂₅Al₅ oxynitride with 26% N", "family": "silicate, aluminate and oxynitride glasses", "design": {"Al": 5, "Mg": 0, "Sr": 0, "La": 0, "Y": 25, "Sc": 0, "Ta": 0, "Ti": 0, "nitrogen": 26}, "nominal_atomic_percent": {"Si": 26.54, "Y": 9.48, "Al": 1.9, "O": 45.94, "N": 16.14}, "method": "One small cell of this glass, which a learned potential quenched from the melt. r²SCAN in the DFT code relaxed the atoms without spin, in a cell whose volume the potential had set, and HSE06 was run on the result. A gap lies between a cell's highest filled and lowest empty levels at Γ, so tail and defect states count. The formation energy is from the elements' crystals and O₂ and N₂ molecules, with no correction. The quench is many orders of magnitude faster than any real melt's, and the glass has no hydrogen or pores, so a deposited film may be denser or lighter. This composition may crystallise, unmix or lose nitrogen when it is really melted.", "check_against_measurements": "None of these values has been checked against measurements.", "atoms_in_the_cell": {"Al": 1, "N": 13, "O": 38, "Si": 22, "Y": 8}, "shows_crystalline_order": false, "formation_energy_ev_per_atom": -2.603, "r2scan_gap_ev": 3.595, "hse06_gap_ev": 4.522, "relaxation": {"converged": true, "steps": 8, "energy_change_ev": -0.148, "largest_force_left_ev_per_angstrom": 0.034}, "structure_from_the_learned_potential": {"cubic_cell_side_angstrom": 10.235, "positions_angstrom": {"Al": [[0.429, 8.649, 2.824]], "N": [[1.072, 10.147, 3.625], [5.616, 5.05, 4.354], [8.973, 1.421, 3.029], [3.971, 6.261, 7.106], [0.637, 1.073, 0.956], [2.166, 8.589, 5.931], [8.173, 8.621, 9.106], [0.377, 6.041, 6.117], [5.481, 2.426, 9.418], [9.632, 8.471, 6.872], [5.325, 7.873, 9.107], [1.897, 3.84, 0.702], [5.227, 3.768, 6.952]], "O": [[6.678, 7.997, 1.132], [8.156, 1.536, 0.196], [6.093, 10.184, 10.191], [3.038, 4.313, 8.686], [9.984, 4.87, 3.495], [8.123, 10.043, 5.027], [4.481, 6.406, 2.128], [5.639, 5.169, 9.095], [1.63, 2.046, 8.366], [10.162, 3.194, 6.853], [8.249, 6.265, 4.866], [6.867, 6.448, 7.243], [2.12, 6.533, 9.931], [0.325, 7.494, 4.159], [3.072, 4.463, 3.249], [5.052, 8.417, 5.973], [9.695, 6.25, 1.304], [4.506, 9.086, 2.345], [6.688, 9.986, 2.937], [2.877, 10.034, 10.148], [6.522, 7.553, 3.717], [3.494, 0.509, 4.835], [1.156, 8.538, 1.198], [2.571, 3.615, 6.309], [1.188, 1.189, 5.905], [3.583, 2.237, 1.906], [8.971, 8.933, 2.617], [7.577, 5.296, 2.522], [9.019, 3.568, 1.348], [0.297, 4.955, 9.031], [9.001, 0.834, 7.818], [3.429, 6.711, 4.524], [5.94, 2.24, 4.677], [6.539, 2.132, 1.73], [0.46, 9.431, 9.156], [7.679, 3.743, 5.704], [1.26, 2.624, 3.113], [7.747, 3.639, 8.493]], "Si": [[9.121, 5.025, 2.105], [0.552, 1.239, 2.655], [1.854, 4.943, 9.692], [6.465, 1.494, 0.119], [2.03, 10.199, 5.071], [1.299, 9.943, 0.27], [6.653, 8.65, 9.83], [6.004, 8.524, 2.487], [3.664, 4.544, 7.158], [6.092, 3.705, 8.499], [8.191, 2.211, 1.734], [1.44, 2.538, 6.823], [5.45, 6.511, 8.136], [2.424, 3.383, 2.231], [6.038, 3.67, 5.407], [9.923, 6.036, 4.6], [9.295, 9.507, 8.183], [4.14, 5.658, 3.506], [0.661, 7.743, 6.043], [8.256, 10.109, 3.41], [3.687, 7.558, 5.907], [6.944, 5.96, 3.831]], "Y": [[3.727, 7.849, 0.596], [4.79, 1.053, 3.303], [8.783, 5.085, 7.149], [9.85, 2.605, 9.334], [10.165, 7.228, 9.797], [7.189, 8.256, 6.062], [8.769, 1.795, 5.812], [3.229, 2.089, 9.913]]}}, "structure_relaxed_by_dft": {"cubic_cell_side_angstrom": 10.235, "positions_angstrom": {"Al": [[0.444, 8.663, 2.806]], "N": [[1.106, 10.16, 3.604], [5.617, 5.029, 4.371], [8.983, 1.424, 3.022], [3.964, 6.265, 7.096], [0.653, 1.086, 0.95], [2.16, 8.591, 5.906], [8.151, 8.641, 9.129], [0.436, 6.026, 6.073], [5.494, 2.435, 9.428], [9.63, 8.366, 6.955], [5.315, 7.884, 9.106], [1.942, 3.845, 0.713], [5.225, 3.773, 6.959]], "O": [[6.645, 7.991, 1.143], [8.162, 1.536, 0.172], [6.074, 10.185, 0.016], [3.049, 4.289, 8.686], [9.984, 4.906, 3.445], [8.24, 10.004, 5.023], [4.466, 6.369, 2.113], [5.612, 5.19, 9.105], [1.586, 2.071, 8.368], [10.122, 3.19, 6.84], [8.272, 6.264, 4.865], [6.848, 6.466, 7.24], [2.145, 6.521, 9.899], [0.326, 7.511, 4.123], [3.124, 4.404, 3.287], [5.027, 8.426, 5.956], [9.624, 6.23, 1.232], [4.508, 9.095, 2.38], [6.707, 9.966, 2.996], [2.866, 10.018, 10.143], [6.503, 7.53, 3.73], [3.491, 0.563, 4.882], [1.16, 8.527, 1.18], [2.552, 3.617, 6.316], [1.169, 1.192, 5.912], [3.553, 2.174, 1.916], [8.994, 8.959, 2.556], [7.555, 5.285, 2.526], [8.996, 3.569, 1.336], [0.31, 4.946, 9.036], [8.956, 0.807, 7.773], [3.438, 6.713, 4.504], [6.04, 2.207, 4.745], [6.545, 2.1, 1.743], [0.442, 9.467, 9.156], [7.678, 3.809, 5.734], [1.249, 2.646, 3.116], [7.747, 3.686, 8.486]], "Si": [[9.088, 5.032, 2.079], [0.567, 1.255, 2.643], [1.877, 4.929, 9.69], [6.468, 1.493, 0.121], [2.035, 10.22, 5.077], [1.293, 9.947, 0.262], [6.635, 8.654, 9.844], [6.002, 8.528, 2.508], [3.654, 4.541, 7.161], [6.086, 3.728, 8.52], [8.192, 2.19, 1.722], [1.411, 2.551, 6.82], [5.432, 6.521, 8.135], [2.448, 3.365, 2.241], [6.048, 3.668, 5.432], [9.967, 6.051, 4.57], [9.277, 9.493, 8.197], [4.15, 5.642, 3.505], [0.671, 7.733, 6.067], [8.288, 10.094, 3.408], [3.673, 7.55, 5.894], [6.945, 5.941, 3.848]], "Y": [[3.736, 7.847, 0.586], [4.802, 1.053, 3.344], [8.771, 5.158, 7.141], [9.834, 2.632, 9.3], [10.216, 7.24, 9.786], [7.146, 8.262, 6.048], [8.705, 1.818, 5.797], [3.232, 2.071, 9.915]]}}, "run_times": ["a learned potential's quench at 7 K/ps in LAMMPS, 4 melts to a run, 4 runs (398 to 401 atoms): 5,763 to 5,830 s each on 4 vCPUs (AMD EPYC).", "a learned potential's quench of 6 small cells in LAMMPS (79 atoms): 342 s on 4 vCPUs (AMD EPYC).", "r²SCAN relaxation, 6 runs (79 to 82 atoms): 29 to 80 s each on 16 vCPUs (AMD EPYC, Intel Xeon).", "r²SCAN single point, 6 runs (79 to 82 atoms): 6 to 14 s each on 16 vCPUs (AMD EPYC, Intel Xeon).", "HSE06 single point, 6 runs (79 to 82 atoms): 12 to 39 s each on 16 vCPUs (AMD EPYC, Intel Xeon)."]}